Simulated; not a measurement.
{"series": "The 180° wall on (21-30), an IDB* with a kink every 2½ cells, whose step moves those kinks, in AlN, with Sc in place of Al paired with O in place of N, with a charge of +1, at (0.333, 0.667, 0) and (−0.333, 0.333, 0) of the non-polar parent's cell", "what_changes": "the cell's width", "about": "These values are gathered from the members' own records, and the series may have further members that aren't given here. A pair of members is compared in the methods that have both. The methods disagree on it if two put it in opposite orders, each by more than any stated margin, and it's otherwise too close to tell if one is within that margin. Signs are counted likewise. A percentage is null where the mean size is within the margin. Agreement between methods doesn't show that they're right.", "quantities": [{"quantity": "the defect's binding energy to the wall, in eV", "methods_and_checks": ["Plane-wave PAW DFT at 0 K in the DFT code. The structures are r²SCAN+rVV10's, and the other methods are single points on those, scaled to their own lattices. No measured binding energy was found. In cells of 1.5 to 2.25 times the area, those of 54 cases in wurtzites changed on average by 7% of their mean size (one more took another form), three in PbTiO₃ by 27% and nine in HfO₂ by 23%."], "members": [{"member": "one defect to 82 Å²", "r²SCAN+rVV10": 0.185, "r²SCAN": 0.176, "PBEsol": 0.195, "LDA": 0.204, "HSE06": 0.187}, {"member": "one defect to 123 Å²", "r²SCAN+rVV10": 0.209, "r²SCAN": 0.199, "PBEsol": 0.218, "LDA": 0.227, "HSE06": 0.211}], "agreement": {"margin": 0.02, "all methods": {"on_each_member's_sign": {"agree": 2, "disagree": 0}, "on_each_pair's_order": {"agree": 1, "disagree": 0}}, "r²SCAN against r²SCAN+rVV10": {"on_each_member's_sign": {"agree": 2, "disagree": 0}, "on_each_pair's_order": {"agree": 1, "disagree": 0}, "mean_difference": -0.0095, "mean_absolute_difference_as_percent_of_the_mean_size": 4.8, "mean_absolute_difference_in_changes_between_members_as_percent_of_their_mean_size": 4.2}, "PBEsol against r²SCAN+rVV10": {"on_each_member's_sign": {"agree": 2, "disagree": 0}, "on_each_pair's_order": {"agree": 1, "disagree": 0}, "mean_difference": 0.0095, "mean_absolute_difference_as_percent_of_the_mean_size": 4.8, "mean_absolute_difference_in_changes_between_members_as_percent_of_their_mean_size": 4.2}, "LDA against r²SCAN+rVV10": {"on_each_member's_sign": {"agree": 2, "disagree": 0}, "on_each_pair's_order": {"agree": 1, "disagree": 0}, "mean_difference": 0.0185, "mean_absolute_difference_as_percent_of_the_mean_size": 9.4, "mean_absolute_difference_in_changes_between_members_as_percent_of_their_mean_size": 4.2}, "HSE06 against r²SCAN+rVV10": {"on_each_member's_sign": {"agree": 2, "disagree": 0}, "on_each_pair's_order": {"agree": 1, "disagree": 0}, "mean_difference": 0.002, "mean_absolute_difference_as_percent_of_the_mean_size": 1.0, "mean_absolute_difference_in_changes_between_members_as_percent_of_their_mean_size": 0.0}}}, {"quantity": "the highest climb to pass the defect, in the harder direction, less the clean wall's barrier, in eV", "methods_and_checks": ["Plane-wave PAW DFT at 0 K in the DFT code. The structures are r²SCAN+rVV10's, and the other methods are single points on those, scaled to their own lattices. These barriers are for a periodic cell, and none has been checked against a measurement. In AlN eight defects' effects on one changed by 100% of their mean size, on average, in a cell of twice the area."], "members": [{"member": "one defect to 82 Å²", "r²SCAN+rVV10": 0.246, "r²SCAN": 0.236, "PBEsol": 0.242, "LDA": 0.251, "HSE06": 0.241}, {"member": "one defect to 123 Å²", "r²SCAN+rVV10": 0.274, "r²SCAN": 0.265, "PBEsol": 0.265, "LDA": 0.276, "HSE06": 0.27}], "agreement": {"margin": 0.02, "all methods": {"on_each_member's_sign": {"agree": 2, "disagree": 0}, "on_each_pair's_order": {"agree": 1, "disagree": 0}}, "r²SCAN against r²SCAN+rVV10": {"on_each_member's_sign": {"agree": 2, "disagree": 0}, "on_each_pair's_order": {"agree": 1, "disagree": 0}, "mean_difference": -0.0095, "mean_absolute_difference_as_percent_of_the_mean_size": 3.7, "mean_absolute_difference_in_changes_between_members_as_percent_of_their_mean_size": 3.6}, "PBEsol against r²SCAN+rVV10": {"on_each_member's_sign": {"agree": 2, "disagree": 0}, "on_each_pair's_order": {"agree": 1, "disagree": 0}, "mean_difference": -0.0065, "mean_absolute_difference_as_percent_of_the_mean_size": 2.5, "mean_absolute_difference_in_changes_between_members_as_percent_of_their_mean_size": 17.9}, "LDA against r²SCAN+rVV10": {"on_each_member's_sign": {"agree": 2, "disagree": 0}, "on_each_pair's_order": {"agree": 1, "disagree": 0}, "mean_difference": 0.0035, "mean_absolute_difference_as_percent_of_the_mean_size": 1.3, "mean_absolute_difference_in_changes_between_members_as_percent_of_their_mean_size": 10.7}, "HSE06 against r²SCAN+rVV10": {"on_each_member's_sign": {"agree": 2, "disagree": 0}, "on_each_pair's_order": {"agree": 1, "disagree": 0}, "mean_difference": -0.0045, "mean_absolute_difference_as_percent_of_the_mean_size": 1.7, "mean_absolute_difference_in_changes_between_members_as_percent_of_their_mean_size": 3.6}}}]}